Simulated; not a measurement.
{"title": "Diffusion of F through Nb₄N₃, as an interstitial", "series": ["F in conducting nitrides, between the sites", "Light impurities in Nb₄N₃, between the sites"], "method": "Plane-wave PAW DFT in VASP 6.6.1, in a neutral periodic cell of the ideal crystal, of fixed size, with no spin–orbit coupling. The supercells have no spin, though PBEsol tested the guest's main structures for a moment. The learned potentials PET-OMat-S 1.0 and PET-MAD-S 1.6 proposed structures and shaped the optimiser's steps, and give none of the values. r²SCAN relaxed them with quicker settings: a coarse 2×2×2 k-mesh, a smearing of 0.2 eV, a cutoff of 400 eV, and softer PAW datasets, some with fewer semicore shells. Those also gave the guest's force constants, by central differences with the host held still. Its final energies are single points at 500 eV, with the recommended or harder datasets, on a 5×5×5 mesh in the coarse mesh's density (Harris's energy), extrapolated from a smearing of 0.1 eV to none. For those each structure was given any symmetry that it had within 0.1 Å, and stretched to those datasets' lattice, which was relaxed at 800 eV. r²SCAN+rVV10, PBEsol and RPBE gave single points at those structures on the coarse mesh, stretched to each one's own lattice (for r²SCAN+rVV10 only to first order, by the pressure), and take r²SCAN's correction for the mesh and its force constants. Each relaxed its own gases and elements.", "search": "Between them the potentials found 36 forms and tried 232 paths. r²SCAN's runs on those that could matter numbered 65 for single points, 3 for relaxations and 7 for searches for saddles. Each new saddle that converged was followed down to its ends. Twenty random cases were searched again, harder and from another seed but with the same potentials. They gave no path that was over 0.02 eV (1%) lower. The guest may push out a host atom that stays near, but the crystal has no other defect. In a real film, grain boundaries are often much faster than the lattice.", "definitions": "A migration barrier is the highest saddle of the lowest path found on which the guest can travel without end in those directions, over its lowest form. Directions are on the conventional cell's three axes. The diffusivity is a lone interstitial's, from harmonic transition-state theory for each hop found, summed over the crystal's network of them. It counts only the guest's own vibrations, and leaves out the host's, tunnelling, recrossing, expansion, melting and changes of phase. The theory fails where a barrier is under a few kT, and an error of 0.1 eV is 0.75 decades at 400 °C. The activation energy and D₀ are those of the tangent to ln D against 1/kT. The permeability is the interstitials' steady flux times a film's thickness, with 1 bar of each named gas on one side and no guest on the other. It assumes a dilute solution, surfaces in equilibrium with the gases, and that no compound of the guest forms, so under a reactive gas it's only a coefficient, to be scaled down to the guest's real activity. A relaxation volume is the defect's swelling of the crystal at a fixed shape: the rise in the cell's pressure times its volume, over the bulk modulus for an even scaling of the perfect crystal. A free crystal's can differ much where the crystal is anisotropic or its atoms shift under pressure, and a small one even in sign. The strain energy is roughly what the even swelling would release, and hasn't been taken off.", "known_errors": "We found no sound measurement for this sort of guest and host, so these values are unchecked. In tests, a still finer mesh moved barriers by up to 0.04 eV (3%) in eight cases, harder datasets at 600 eV by up to 0.01 eV (1%) in six, and a self-consistent density by as much in five. The fine mesh's own correction can be 0.2 eV (about 10%), so the path that the coarse one chose may not be quite the lowest. The cell's size wasn't tested. Relaxation volumes come from the coarse mesh, and were up to 12% off for five interstitials, and probably about 20% for copper's vacancy, though one doubtful test gave 50%. A hop that seemed to lie well under the highest had only one single point, which can miss its top.", "doubts": ["Some of these results are doubtful; see the notes after them."], "host": {"name": "Nb₄N₃", "structure": "Nb₄N₃ type, which is rock salt with ordered vacancies on a quarter of the nitrogen sites", "space_group": "I4/mmm (139)", "r²SCAN lattice constants, Å": [4.394, 4.394, 8.611], "r²SCAN bulk modulus, under a uniform stretch with no relaxation, GPa": 301, "supercell": "112 sites, about 12 Å or more from their images", "formation energy, eV per atom": {"r²SCAN": -1.14, "r²SCAN+rVV10": -1.21, "PBEsol": -1.19, "RPBE": -0.85}, "r²SCAN mean Bader charges, e": {"Nb": 1.34, "N": -1.79}}, "traps": "In r²SCAN, the N vacancy binds this guest by 0.96 eV. In r²SCAN, the Nb vacancy binds this guest by 2.09 eV. With vacancies in equilibrium, r²SCAN has at most about 10^-3 of the guests as interstitials at 400 °C. So a measured diffusivity would be that much lower, unless the guest moves faster with vacancies, which wasn't calculated. Such traps lower the effective diffusivity, but not the steady permeation by interstitials.", "values": {"migration barrier in all three dimensions, eV": {"static": {"r²SCAN": 3.13, "r²SCAN+rVV10": 3.2, "PBEsol": 3.22, "RPBE": 2.93}, "with zero-point energies": {"r²SCAN": 3.15, "r²SCAN+rVV10": 3.22, "PBEsol": 3.24, "RPBE": 2.95}}, "agreement": "r²SCAN, r²SCAN+rVV10, PBEsol and RPBE put the lowest static barrier from 2.93 to 3.22 eV, a spread of 9% of r²SCAN's value.", "diffusivity in the fastest direction": {"direction, in r²SCAN at 400 °C": "All lie within 0.2 decades.", "log₁₀ D, with D in m²/s": {"100 °C": {"r²SCAN": -49.1, "r²SCAN+rVV10": -49.9, "PBEsol": -50.6, "RPBE": -46.5}, "400 °C": {"r²SCAN": -30.0, "r²SCAN+rVV10": -30.4, "PBEsol": -31.1, "RPBE": -28.8}, "800 °C": {"r²SCAN": -21.1, "r²SCAN+rVV10": -21.4, "PBEsol": -22.1, "RPBE": -20.6}}, "activation energy at 400 °C, eV": {"r²SCAN": 3.17, "r²SCAN+rVV10": 3.23, "PBEsol": 3.23, "RPBE": 2.94}, "log₁₀ D₀ at 400 °C, with D₀ in m²/s": {"r²SCAN": -6.2, "r²SCAN+rVV10": -6.2, "PBEsol": -7.0, "RPBE": -6.8}}, "diffusivity in the slowest direction": {"direction, in r²SCAN at 400 °C": "All lie within 0.2 decades.", "log₁₀ D, with D in m²/s": {"100 °C": {"r²SCAN": -49.1, "r²SCAN+rVV10": -50.0, "PBEsol": -50.7, "RPBE": -46.8}, "400 °C": {"r²SCAN": -30.1, "r²SCAN+rVV10": -30.6, "PBEsol": -31.3, "RPBE": -29.0}, "800 °C": {"r²SCAN": -21.3, "r²SCAN+rVV10": -21.6, "PBEsol": -22.2, "RPBE": -20.6}}, "activation energy at 400 °C, eV": {"r²SCAN": 3.15, "r²SCAN+rVV10": 3.22, "PBEsol": 3.24, "RPBE": 2.98}, "log₁₀ D₀ at 400 °C, with D₀ in m²/s": {"r²SCAN": -6.5, "r²SCAN+rVV10": -6.5, "PBEsol": -7.0, "RPBE": -6.7}}, "log₁₀ of the permeability in the fastest direction, in atoms m⁻¹ s⁻¹": {"under F₂": {"100 °C": {"r²SCAN": -8.7, "r²SCAN+rVV10": -9.0, "PBEsol": -12.4, "RPBE": -12.8}, "400 °C": {"r²SCAN": 3.6, "r²SCAN+rVV10": 3.5, "PBEsol": 1.2, "RPBE": 1.1}, "800 °C": {"r²SCAN": 9.4, "r²SCAN+rVV10": 9.3, "PBEsol": 7.6, "RPBE": 7.6}}, "under HF and H₂": {"100 °C": {"r²SCAN": -46.1, "r²SCAN+rVV10": -46.3, "PBEsol": -49.5, "RPBE": -48.6}, "400 °C": {"r²SCAN": -17.3, "r²SCAN+rVV10": -17.4, "PBEsol": -19.5, "RPBE": -18.9}, "800 °C": {"r²SCAN": -3.8, "r²SCAN+rVV10": -3.9, "PBEsol": -5.5, "RPBE": -5.0}}}}, "the lowest form, in r²SCAN": {"form": "The guest is on a site of N, 0.11 Å from its centre. An atom of N (2.9 Å from the guest) lies off the sites, or shares one.", "guest's nearest atoms' distances, Å": {"Nb": [2.35, 2.38, 2.42, 2.42, 2.44, 2.5], "N": [2.93, 2.97, 2.97, 3.01, 3.04, 3.04]}, "guest's Bader charge, e": -0.89, "guest's Bader volume, Å³": 9.6, "quanta of the guest's vibrations, meV": [24, 28, 36], "relaxation volume, Å³": 8.6, "strain energy of the fixed cell, eV": 0.05, "atoms around the guest (x y z from it, Å)": "Nb -0.18 0.00 2.34; Nb -0.12 0.00 -2.37; Nb -0.10 2.41 -0.17; Nb -0.10 -2.41 -0.17; Nb 2.44 0.00 -0.04; Nb -2.50 0.00 0.11; N 2.08 0.00 2.05; N 2.06 -2.15 -0.05; N 2.06 2.15 -0.05; N 2.05 0.00 -2.21; N -0.11 -2.19 2.10; N -0.11 2.19 2.10; N -2.27 2.17 -0.03; N -2.27 -2.17 -0.03; N -2.29 0.00 -2.16"}, "the highest saddle for travel in all three dimensions, in r²SCAN": {"on a hop in which": "the guest moves 2.27 Å and an atom of N moves 1.7 Å", "form": "The guest lies 1.25 Å from the nearest site, which is one of N. Site with no atom of its own within 0.7 Å: N (1.2 Å from the guest). An atom of N (2.2 Å from the guest) lies off the sites, or shares one.", "guest's nearest atoms' distances, Å": {"Nb": [2.03, 2.04, 2.17, 2.63], "N": [2.21, 2.37, 2.4]}, "guest's Bader charge, e": -0.82, "guest's Bader volume, Å³": 8.0, "quanta of the guest's vibrations across the path, meV": [49, 75], "relaxation volume, Å³": 16.4, "strain energy of the fixed cell, eV": 0.19, "atoms around the guest (x y z from it, Å)": "Nb -0.97 -0.58 1.68; Nb 1.73 -0.61 -0.91; Nb -0.83 1.81 -0.88; N -1.22 -1.18 -1.42; N 1.46 1.70 -0.79; N -0.84 1.72 1.45; Nb 1.41 1.72 1.40; N 1.34 -2.72 -0.77; Nb -0.85 -2.94 -0.70; Nb -3.07 -0.51 -0.74; N -0.82 -2.74 1.44; Nb -0.82 -0.39 -3.15; N 1.37 -0.53 -3.04; Nb 1.41 -2.73 1.41"}, "path": {"about": "These hops can be repeated without end, with any steps between forms that differ by under 0.35 Å, which are taken to have no barrier and aren't listed. Energies here are r²SCAN's with the quicker settings, which can be 0.1 eV or more off, over form A, which is the lowest. A form with no energy wasn't fully relaxed in DFT, and its shape may be a learned potential's.", "forms": {"A": {"energy, eV": 0.0, "form": "The guest is on a site of N, 0.11 Å from its centre. An atom of N (2.9 Å from the guest) lies off the sites, or shares one.", "guest's nearest atoms' distances, Å": {"Nb": [2.35, 2.38, 2.42, 2.42, 2.44, 2.5], "N": [2.93, 2.97, 2.97, 3.01, 3.04, 3.04]}}, "B": {"energy, eV": null, "form": "The guest lies 1.54 Å from the nearest site, which is one of N. Site with no atom of its own within 0.7 Å: N (1.5 Å from the guest). An atom of N (3.6 Å from the guest) lies off the sites, or shares one.", "guest's nearest atoms' distances, Å": {"Nb": [2.01, 2.01, 2.22, 2.37], "N": [2.34, 2.37]}}, "C": {"energy, eV": null, "form": "The guest lies 2.02 Å from the nearest site, which is one of Nb. Site with no atom of its own within 0.7 Å: N (3.2 Å from the guest). An atom of N (4.6 Å from the guest) lies off the sites, or shares one.", "guest's nearest atoms' distances, Å": {"Nb": [2.38, 2.39, 2.44, 2.45, 2.51, 2.51], "N": [2.96, 2.96, 3.01, 3.01, 3.01, 3.05, 3.05]}}, "D": {"energy, eV": null, "form": "The guest lies 1.88 Å from the nearest site, which is one of Nb. Sites with no atom of their own within 0.7 Å: N (3.4 Å from the guest), N (3.6 Å from the guest). An atom of N (2.4 Å from the guest) lies off the sites, or shares one. An atom of N (4.9 Å from the guest) lies off the sites, or shares one.", "guest's nearest atoms' distances, Å": {"Nb": [2.24, 2.28, 2.29, 2.47, 2.78, 2.83], "N": [2.37, 2.67, 2.72, 2.77]}}, "E": {"energy, eV": null, "form": "The guest lies 2.07 Å from the nearest site, which is one of Nb. Site with no atom of its own within 0.7 Å: N (3.2 Å from the guest). An atom of N (4.6 Å from the guest) lies off the sites, or shares one.", "guest's nearest atoms' distances, Å": {"Nb": [2.41, 2.42, 2.43, 2.45, 2.5, 2.52], "N": [3.0, 3.01, 3.02, 3.02, 3.02, 3.04, 3.05, 3.06, 3.11, 3.12, 3.12]}}, "F": {"energy, eV": null, "form": "The guest is on a site of N, 0.09 Å from its centre. An atom of N (3.0 Å from the guest) lies off the sites, or shares one.", "guest's nearest atoms' distances, Å": {"Nb": [2.37, 2.38, 2.45, 2.48, 2.48, 2.5], "N": [2.95, 2.97, 3.02, 3.03, 3.04, 3.06, 3.06]}}, "G": {"energy, eV": 0.09, "form": "The guest lies 1.9 Å from the nearest site, which is one of Nb.", "guest's nearest atoms' distances, Å": {"Nb": [2.21, 2.21, 2.37, 2.37, 2.72, 2.72], "N": [2.66, 2.83, 2.83, 2.83, 2.83]}}, "H": {"energy, eV": 0.03, "form": "The guest lies 2.07 Å from the nearest site, which is one of Nb.", "guest's nearest atoms' distances, Å": {"Nb": [2.42, 2.42, 2.46, 2.46, 2.46, 2.46], "N": [3.05, 3.05, 3.05, 3.05, 3.05, 3.05, 3.05, 3.05, 3.1, 3.1, 3.1, 3.1]}}}, "hops": [{"from": "A", "to": "B", "top, eV": null, "note": "No saddle was shown to join these forms. The path is a learned potential's or a straight one, which DFT checked only by single points."}, {"from": "B", "to": "C", "in which": "the guest moves 1.83 Å", "top, eV": 2.1}, {"from": "C", "to": "D", "in which": "an atom of N moves 1.66 Å", "top, eV": 2.63}, {"from": "D", "to": "E", "in which": "an atom of N moves 1.88 Å", "top, eV": 3.02}, {"from": "E", "to": "F", "top, eV": null, "note": "No saddle was shown to join these forms. The path is a learned potential's or a straight one, which DFT checked only by single points."}, {"from": "F", "to": "G", "in which": "an atom of N moves 3.08 Å and the guest moves 2.72 Å", "top, eV": 2.61}, {"from": "G", "to": "H", "top, eV": null, "note": "No saddle was shown to join these forms. The path is a learned potential's or a straight one, which DFT checked only by single points."}, {"from": "H", "to": "G", "top, eV": null, "note": "No saddle was shown to join these forms. The path is a learned potential's or a straight one, which DFT checked only by single points."}, {"from": "G", "to": "F", "in which": "an atom of N moves 3.08 Å and the guest moves 2.72 Å", "top, eV": 2.61}, {"from": "F", "to": "E", "top, eV": null, "note": "No saddle was shown to join these forms. The path is a learned potential's or a straight one, which DFT checked only by single points."}, {"from": "E", "to": "D", "in which": "an atom of N moves 1.88 Å", "top, eV": 3.02}, {"from": "D", "to": "C", "in which": "an atom of N moves 1.66 Å", "top, eV": 2.63}, {"from": "C", "to": "B", "in which": "the guest moves 1.83 Å", "top, eV": 2.1}, {"from": "B", "to": "A", "top, eV": null, "note": "No saddle was shown to join these forms. The path is a learned potential's or a straight one, which DFT checked only by single points."}]}, "notes_on_the_results": {"doubts": ["This crystal has empty places, and in the lowest interstitial at least one of its atoms has left its own site, which may take a high barrier."]}, "run_times": ["a perfect crystal, relaxed in r²SCAN in VASP, 3 runs (1 to 7 atoms): 56 to 2,608 s each on 32 vCPUs (AMD EPYC, Intel Xeon).", "a perfect crystal, relaxed in PBEsol in VASP, 2 runs (1 to 7 atoms): 43 to 1,751 s each on 32 vCPUs (AMD EPYC).", "a perfect crystal, relaxed in RPBE in VASP, 2 runs (1 to 7 atoms): 41 to 1,654 s each on 32 vCPUs (AMD EPYC, Intel Xeon).", "a perfect crystal, relaxed in r²SCAN+rVV10 in VASP, 2 runs (1 to 7 atoms): 102 to 1,977 s each on 32 vCPUs (AMD EPYC).", "a reference gas, relaxed in r²SCAN in VASP, with its vibrations, 4 runs (2 atoms): 197 to 355 s each on 16 vCPUs (AMD EPYC, Intel Xeon).", "a reference gas, relaxed in PBEsol in VASP, with its vibrations, 4 runs (2 atoms): 131 to 195 s each on 16 vCPUs (AMD EPYC, Intel Xeon).", "a reference gas, relaxed in RPBE in VASP, with its vibrations, 4 runs (2 atoms): 90 to 185 s each on 16 vCPUs (AMD EPYC).", "a reference gas, relaxed in r²SCAN+rVV10 in VASP, with its vibrations, 4 runs (2 atoms): 550 to 1,448 s each on 16 vCPUs (AMD EPYC).", "single points in r²SCAN and r²SCAN+rVV10 in VASP, with Bader charges by critic2, and r²SCAN's levels on the fine mesh, 6 runs (112 to 113 atoms): 3,075 to 14,005 s each on 32 vCPUs (AMD EPYC, Intel Xeon).", "a PBEsol single point in VASP, on the coarse mesh, 6 runs (112 to 113 atoms): 1,042 to 1,305 s each on 16 vCPUs (AMD EPYC).", "a RPBE single point in VASP, on the coarse mesh, 6 runs (112 to 113 atoms): 964 to 1,455 s each on 16 vCPUs (AMD EPYC).", "a search for forms and paths with the learned potential PET-OMat-S 1.0, which only proposes structures (113 atoms): 1,625 s on 8 vCPUs (Intel Xeon).", "a search for forms and paths with the learned potential PET-MAD-S 1.6, which only proposes structures (113 atoms): 2,808 s on 8 vCPUs (AMD EPYC).", "the choice of the next runs, with any further paths from the learned potential PET-OMat-S 1.0, 11 runs: 2 to 114 s each on 4 vCPUs (AMD EPYC, Intel Xeon).", "a r²SCAN single point in VASP, to screen a proposed structure, 65 runs (113 atoms): 491 to 1,751 s each on 16 vCPUs (AMD EPYC, Intel Xeon).", "a r²SCAN relaxation in VASP, with the guest's force constants, 3 runs (113 atoms): 3,297 to 5,436 s each on 32 vCPUs (AMD EPYC).", "a r²SCAN search for a saddle in VASP, with the guest's force constants and a descent to its ends, 7 runs (113 atoms): 6,793 to 23,645 s each on 32 vCPUs (AMD EPYC, Intel Xeon).", "PBEsol single points in VASP, with and without spin, 2 runs (113 atoms): 1,707 to 2,294 s each on 16 vCPUs (AMD EPYC)."]}